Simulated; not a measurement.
{"title": "Ordered monolayers of R–SO₃H (R = octyl) on bare AlN(10-10)", "method": "Plane-wave PAW DFT in VASP 6.6.1, at 0 K with no vibrations. rev-vdW-DF2 relaxed the structures, and r²SCAN+rVV10, optB88-vdW and BEEF-vdW are single points on those. The three vdW-DFs use VASP's recommended PAW datasets at 500 eV, and r²SCAN+rVV10 harder ones at 600 eV. The single points have real-space projectors, a dipole correction and on a metal a finer mesh of k-points than the relaxations. Smearing is Gaussian, of 0.15 eV on a metal and otherwise 0.03, and energies are extrapolated to none. At each density, rigid molecules with extended chains were packed from random starts, the learned potential PET-MAD-S with D3 relaxed and varied the best of those, and DFT relaxed the lowest few. The free molecule is the lowest of up to four conformers, with its chain extended. A second search on the potential began from the lowest arrangements of the heads and their protons that it had found with ethyl tails.", "known_errors": "This kind of calculation missed our marks against measured monolayers, each of which was compared at its measured density, or else at the one with the lowest energy per molecule. For 33 layers the change of work function was off by 0.5 to 0.6 eV (69 to 87%, by the functional), mostly too negative, which is about as poor as guessing one value. Only 8 of those were measured from a clean face, and there rev-vdW-DF2 was off by 0.4 eV (56%). The tilts of 22 were off by 23° (109%), mostly too large. The thicknesses of 13 were off by 18%, and the densities of 18 by 19%, both mostly too small. The energies are unchecked. A second, harder search of 55 random layers found a packing over 0.1 eV lower for 3 of them, by up to 0.3 eV (16%). It moved their changes of work function, which depend strongly on the packing, by about 0.14 eV (12%) on average, and by up to 1.6 eV. Finer k-points moved 16 layers' energies by at most 0.02 eV (0.3% on average). The layer is a perfect crystal with at most three molecules in its cell, on a flat face. So small a cell can space the heads unevenly, which overstates a layer's crowding. A real layer has disordered chains, domains and pinholes, and may rebuild the face, as thiolates do on Cu, Ag and Au by binding adatoms. The search started from the stated form of the head, with acidic protons free to move, so another form may be lower. No barrier to forming the layer, or to its falling apart, was calculated. The energies leave out the entropy that a gas loses on binding, and any solvent, so they don't by themselves say which density forms. ", "face": {"name": "bare AlN(10-10)", "made": "The slab was cut from the bulk crystal, with 4 bilayers and a bare, relaxed back. The lowest 2 are held. It keeps the lattice constants of r²SCAN+rVV10, and was relaxed again in each layer's own cell."}, "molecule": {"formula": "C₈H₁₈O₃S", "smiles": "OS(=O)(=O)CCCCCCCC", "R": "octyl"}, "equation": "R–SO₃H → RSO₃* + H*", "notation": "* marks what is on the face, and a negative energy is downhill from the clean face and the gas. The H* is on one of the face's anions. A tilt is from the face's normal, and the thickness runs from the clean face's highest atom to each molecule's highest, both other than H, and is averaged over the cell's molecules. The change of work function is that of the vacuum level over the face, against that under the slab. It leaves out band bending.", "layers": [{"molecules_per_nm²": 4.32, "area_per_molecule_Å²": 23.2, "molecules_in_the_cell": 2, "k_points": "2×3", "energy_of_the_equation_per_molecule_eV": {"rev-vdW-DF2": -4.9, "r²SCAN+rVV10": -5.22, "optB88-vdW": -5.35, "BEEF-vdW": -4.58}, "energy_per_area_in_rev-vdW-DF2_eV_per_nm²": -21.2, "change_of_work_function_eV": {"rev-vdW-DF2": -0.66, "r²SCAN+rVV10": -0.59, "optB88-vdW": -0.65, "BEEF-vdW": -0.53}, "tilt_of_each_tail_degrees": [39, 37], "thickness_Å": 11.0, "gauche_bonds_within_the_cell's_tails": 0, "each_molecule's_bonds_to_the_face_Å": ["O–Al 1.82", "O–Al 1.84, O–Al 1.88"], "packings_relaxed_with_the_potential": 480, "DFT's_other_packings_above_it_eV_per_molecule": [0.01, 0.05]}, {"molecules_per_nm²": 3.24, "area_per_molecule_Å²": 30.9, "molecules_in_the_cell": 1, "k_points": "3×3", "energy_of_the_equation_per_molecule_eV": {"rev-vdW-DF2": -5.54, "r²SCAN+rVV10": -5.87, "optB88-vdW": -5.96, "BEEF-vdW": -5.26}, "energy_per_area_in_rev-vdW-DF2_eV_per_nm²": -18.0, "change_of_work_function_eV": {"rev-vdW-DF2": -0.75, "r²SCAN+rVV10": -0.71, "optB88-vdW": -0.75, "BEEF-vdW": -0.65}, "tilt_of_each_tail_degrees": [50], "thickness_Å": 9.2, "gauche_bonds_within_the_cell's_tails": 0, "each_molecule's_bonds_to_the_face_Å": ["O–Al 1.88, O–Al 1.90"], "packings_relaxed_with_the_potential": 235, "DFT's_other_packings_above_it_eV_per_molecule": [0.07, 0.11]}, {"molecules_per_nm²": 2.59, "area_per_molecule_Å²": 38.6, "molecules_in_the_cell": 2, "k_points": "2×3", "energy_of_the_equation_per_molecule_eV": {"rev-vdW-DF2": -5.46, "r²SCAN+rVV10": -5.79, "optB88-vdW": -5.87, "BEEF-vdW": -5.17}, "energy_per_area_in_rev-vdW-DF2_eV_per_nm²": -14.1, "change_of_work_function_eV": {"rev-vdW-DF2": -0.33, "r²SCAN+rVV10": -0.29, "optB88-vdW": -0.33, "BEEF-vdW": -0.25}, "tilt_of_each_tail_degrees": [61, 60], "thickness_Å": 7.6, "gauche_bonds_within_the_cell's_tails": 0, "each_molecule's_bonds_to_the_face_Å": ["O–Al 1.84, O–Al 1.92", "O–Al 1.86, O–Al 1.87"], "packings_relaxed_with_the_potential": 480, "DFT's_other_packings_above_it_eV_per_molecule": [0.03, 0.05]}], "between_the_densities": {"molecules_per_nm²_with_the_lowest_energy_per_molecule": {"rev-vdW-DF2": 3.24, "r²SCAN+rVV10": 3.24, "optB88-vdW": 3.24, "BEEF-vdW": 3.24}, "one_density_is_within_0.05_eV_of_the_lowest_in_every_method": true, "energy_of_each_added_molecule_eV": {"from 2.59 to 3.24 per nm²": {"rev-vdW-DF2": -5.9, "r²SCAN+rVV10": -6.2, "optB88-vdW": -6.3, "BEEF-vdW": -5.6}, "from 3.24 to 4.32 per nm²": {"rev-vdW-DF2": -3.0, "r²SCAN+rVV10": -3.3, "optB88-vdW": -3.5, "BEEF-vdW": -2.5}}, "note": "An added molecule's energy is a small difference between two layers, which magnifies their errors several times."}, "structure_of_one_layer": {"molecules_per_nm²": 4.32, "cell_Å": [[-7.818, 1.462, 0.0], [-0.395, -5.849, 0.0], [0.0, 0.0, 42.0]], "atoms_Å": ["Al -1.43 -0.61 1.20 held", "N -2.65 -4.92 1.00 held", "Al -1.56 -3.67 1.76 held", "N -2.45 -2.00 1.84 held", "Al -0.40 -5.83 3.68 held", "N -1.29 -4.17 3.64 held", "Al -0.20 -2.92 4.51 held", "N -1.09 -1.24 4.53 held", "Al -6.85 -3.64 6.34", "N -7.74 -1.96 6.33", "Al -1.57 -3.64 7.22", "N -2.48 -1.97 7.24", "Al -7.87 1.45 9.06", "N -1.28 -4.16 9.01", "Al -0.26 -2.83 9.90", "N -3.83 -2.74 9.88", "Al -6.91 -3.54 1.20 held", "N -7.73 -1.99 1.00 held", "Al -6.64 -0.75 1.76 held", "N -7.53 0.93 1.84 held", "Al -5.49 -2.90 3.68 held", "N -6.37 -1.24 3.64 held", "Al -5.28 0.00 4.51 held", "N -6.57 -4.17 4.53 held", "Al -4.11 -2.18 6.34", "N -5.01 -0.51 6.34", "Al -6.66 -0.72 7.24", "N -7.53 0.96 7.24", "Al -5.49 -2.91 9.03", "N -6.38 -1.26 9.06", "Al -5.29 -0.01 9.92", "N -1.09 -1.23 9.89", "Al -4.17 -2.07 1.20 held", "N -4.99 -0.53 1.00 held", "Al -3.90 0.72 1.76 held", "N -5.19 -3.46 1.84 held", "Al -2.75 -1.44 3.68 held", "N -3.64 0.22 3.64 held", "Al -2.94 -4.38 4.51 held", "N -3.83 -2.71 4.53 held", "Al -1.37 -0.72 6.35", "N -2.66 -4.89 6.33", "Al -4.30 -5.12 7.24", "N -5.20 -3.44 7.25", "Al -2.69 -1.44 9.07", "N -3.63 0.22 9.08", "Al -2.89 -4.38 9.91", "N -6.56 -4.20 9.89", "O -5.11 -0.63 11.61", "S -4.75 0.16 12.89", "O -4.78 1.58 12.58", "O -3.54 -0.38 13.48", "C -6.10 -0.19 13.99", "C -6.00 0.70 15.23", "C -7.26 0.67 16.09", "C -7.22 1.72 17.19", "C -8.51 1.80 18.00", "C -8.48 2.84 19.12", "C -9.78 2.91 19.92", "C -9.74 3.96 21.03", "H -7.01 0.04 13.41", "H -6.05 -1.27 14.21", "H -5.84 1.74 14.88", "H -5.11 0.42 15.82", "H -7.40 -0.34 16.53", "H -8.13 0.86 15.44", "H -7.03 2.71 16.73", "H -6.37 1.53 17.87", "H -8.73 0.80 18.44", "H -9.36 2.01 17.32", "H -7.63 2.63 19.80", "H -8.26 3.84 18.67", "H -10.62 3.13 19.23", "H -9.99 1.92 20.35", "H -10.70 4.00 21.58", "H -8.95 3.74 21.76", "H -9.55 4.97 20.63", "O -0.13 -3.54 11.63", "S -1.19 -4.18 12.51", "O -0.70 -5.36 13.17", "O -2.42 -4.42 11.68", "C -1.62 -2.94 13.71", "C -2.76 -3.33 14.65", "C -2.75 -2.42 15.88", "C -4.01 -2.52 16.74", "C -3.97 -1.54 17.92", "C -5.23 -1.55 18.79", "C -5.18 -0.52 19.92", "C -6.46 -0.47 20.75", "H -0.67 -2.82 14.26", "H -1.83 -2.01 13.15", "H -2.66 -4.39 14.95", "H -3.71 -3.24 14.11", "H -2.64 -1.37 15.54", "H -1.86 -2.65 16.50", "H -4.14 -3.55 17.10", "H -4.90 -2.30 16.11", "H -3.82 -0.52 17.53", "H -3.09 -1.76 18.55", "H -6.12 -1.36 18.16", "H -5.38 -2.56 19.23", "H -4.31 -0.73 20.57", "H -4.99 0.48 19.48", "H -6.40 0.29 21.55", "H -7.33 -0.23 20.13", "H -6.65 -1.44 21.24", "H -3.99 -2.46 10.86", "H -6.68 -3.90 10.88"]}, "run_times": ["rev-vdW-DF2 relaxation of a molecule in VASP, with the learned potential PET-MAD-S choosing the steps, 2 runs (30 atoms): 287 to 395 s each on 32 vCPUs (AMD EPYC).", "single points of a molecule in VASP, in rev-vdW-DF2, optB88-vdW, BEEF-vdW (30 atoms): 355 s on 32 vCPUs (AMD EPYC).", "single points of a molecule in VASP, in r²SCAN+rVV10 (30 atoms): 346 s on 32 vCPUs (AMD EPYC).", "search over packings with the learned potential PET-MAD-S and D3, 12 runs (72 to 140 atoms): 555 to 2,183 s each on 32 vCPUs (AMD EPYC, Intel Xeon).", "rev-vdW-DF2 relaxation in VASP, with the learned potential PET-MAD-S choosing the steps, 11 runs (62 to 140 atoms): 202 to 1,182 s each on 32 vCPUs (AMD EPYC, Intel Xeon).", "rev-vdW-DF2 relaxation in VASP, with the learned potential PET-MAD-S choosing the steps, 5 runs (32 to 48 atoms): 236 to 612 s each on 16 vCPUs (AMD EPYC).", "single points in VASP, in rev-vdW-DF2, optB88-vdW, BEEF-vdW, 4 runs (62 to 140 atoms): 354 to 909 s each on 32 vCPUs (AMD EPYC, Intel Xeon).", "single points in VASP, in r²SCAN+rVV10, 6 runs (32 to 140 atoms): 361 to 1,380 s each on 32 vCPUs (AMD EPYC, Intel Xeon).", "single points in VASP, in rev-vdW-DF2, with spin, 3 runs (62 to 140 atoms): 198 to 968 s each on 32 vCPUs (AMD EPYC).", "single points in VASP, in rev-vdW-DF2, optB88-vdW, BEEF-vdW, 2 runs (32 to 48 atoms): 265 to 610 s each on 16 vCPUs (AMD EPYC).", "search over packings with the learned potential PET-MAD-S and D3, 6 runs (44 to 62 atoms): 150 to 469 s each on 16 vCPUs (AMD EPYC, Intel Xeon)."]}